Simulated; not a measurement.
{"what": "One Ar atom of 25 eV hits α-quartz SiO₂(0001) with 9.7 geminal silanols per nm², after 6.3 exchanges per nm² of OH for Cl, along the normal, as an ion from a plasma would", "aimed_at": "point 1 of an evenly scattered sequence", "series": "Other records change one of the energy, the projectile, the angle, the aim and the surface.", "method": "Born–Oppenheimer dynamics on r²SCAN forces from plane-wave PAW DFT in VASP, at a cutoff of 400 eV, with the PAW files Si_GW, O_GW_new, H_GW, Cl_h and Ar_GW, the Γ point, Gaussian smearing of 0.08 eV and no dipole correction. Our script moved the atoms by velocity Verlet, with a varying time step. The slab was relaxed in r²SCAN, to forces of 0.04 eV/Å, and starts at rest, with no thermal or zero-point motion. The Ar arrives as a neutral atom with 25 eV far from the surface, and stands for an ion that has been neutralised on its way in. The atoms at the slab's back are on weak springs, with friction and a mass of at least 16 daltons, so that they take up the shock as a deep solid would. Atoms over 4.8 Å to the side of the first contact have a weaker friction, which takes up what would have spread sideways, unless the projectile has touched them or they're off their sites. Spin-polarised states are tried as atoms come loose. They're also tried every 70 steps while a bond is broken. If a trial's state is lower, and the atom or group that gains the moment is loose, that gets the difference back as motion, having been pulled back by too high a state. Otherwise the difference is lost. Whatever comes clear of the slab is taken out of the cell, and its energy is corrected for the rest of its way by calculating it and the slab apart. The run ends 60 fs after the last atom had 1 eV or was on its way out, or at a limit of time or steps. It goes on for up to 510 fs after the hardest collision while a halogen, or a projectile heavier than He, is driven in and most of the energy is potential, since it may then rebound. If a bond has changed, an atom other than H is over 2 Å from its place, or the slab has gained or lost an atom, it's then relaxed with its back held, which is a sudden quench.", "surface": "The slab was cut from the bulk crystal, with five planes of Si. Its lowest layers are held at the bulk's places, and their cut bonds are capped with OH. Its top was annealed with the learned potential PET-MAD-S 1.6, and r²SCAN+rVV10 then chose among several forms. The modified layer is the lowest of 8,520 structures that a search on learned potentials tried, of which r²SCAN+rVV10 in our DFT code relaxed and ranked the best. It needn't be the form that a plasma leaves. The cell is Si₃₅Cl₉O₇₅H₁₉, over 144 Å², and 12.1 Å thick. Here only 49 atoms count as its back, and the rest are free. Before the impact, as judged by distance, 8 of the cell's 9 Cl atoms are already bonded to the host (as 6 SiCl and 1 SiCl₂), and these molecules or ions lie loose on it: 1 HCl.", "known_errors": "This is one trajectory, and no yield or mean. The first collision changes smoothly with the aim and the energy, but what leaves and what damage stays can change wholly with a shift of a few tenths of an Å, as a real surface's vibrations would bring. The surface is undamaged, where one under a plasma is soon disordered. The electrons stay in their ground state, so an ion's neutralisation energy and any heating of the electrons are left out. Along the part of its path that lies no more than 1 Å outside the slab, Lindhard and Scharff's formula puts the projectile's loss to them at 2.5 eV (10% of its energy), which is only a rough guide for so slow an atom, and ignores the slab's gap, which should lessen it. The usual cells' sizes and frictions were tested with the learned potential NEP89 and a ZBL repulsion, on 780 impacts of Ar at 25 to 75 eV on 13 surfaces, against cells of about 800 to 1,500 atoms, which for the amorphous ones were wider but no deeper. The projectile's fate was the same in 97%, and the energy that it kept differed by a mean 0.4% of the impact's. Where either cell lost an atom off its top, both lost as many in about 70%. The counts of broken bonds differed by 28% of their mean. This sort of impact hasn't been checked against measurements.", "doubts": ["Some of these results are doubtful; see the notes after them."], "depths": "Depths count down from the host's top, which is the highest atom of its own elements in the slab at rest, outside any loose molecule, and are negative above that. Bonds are judged by distance.", "first_atoms_near_the_line_of_flight_in_r²SCAN": [{"atom": "Cl", "depth_Å": -0.69, "off_the_line_by_Å": 1.52, "bonded_to": "1 Si", "its_shortest_bond_Å": 2.02, "Bader_charge_e": -0.75}, {"atom": "O", "depth_Å": 2.23, "off_the_line_by_Å": 1.33, "bonded_to": "2 Si", "its_shortest_bond_Å": 1.62, "Bader_charge_e": -1.6}, {"atom": "O", "depth_Å": 3.47, "off_the_line_by_Å": 1.99, "bonded_to": "2 Si", "its_shortest_bond_Å": 1.63, "Bader_charge_e": -1.61}, {"atom": "O", "depth_Å": 4.25, "off_the_line_by_Å": 1.8, "bonded_to": "2 Si", "its_shortest_bond_Å": 1.61, "Bader_charge_e": -1.61}], "outcome_in_r²SCAN": "The Ar is reflected, and keeps 1.70 eV (6.8% of its energy). Nothing else leaves within 593 fs. No bond is left broken or new.", "the_trajectory_in_r²SCAN": {"fs": 593, "steps": 400, "the_projectile's_greatest_depth_Å": 2.46, "its_closest_approaches_Å": {"Cl": 1.94, "O": 1.8, "Si": 2.26}, "what_came_clear": [{"what": "Ar", "through": "the top", "clear_after_fs": 494, "kinetic_energy_far_away_eV": 1.7, "degrees_from_the_normal": 3, "turned_by_degrees": 177, "cost_of_the_rest_of_its_way_when_taken_out_eV": 0.02}], "greatest_kinetic_energy_of_one_of_the_slab's_atoms_eV": {"Si": {"in_the_trajectory": 1.2, "from_a_head-on_collision_of_two_free_atoms": 24.24}, "O": {"in_the_trajectory": 6.29, "from_a_head-on_collision_of_two_free_atoms": 20.42}, "Cl": {"in_the_trajectory": 3.36, "from_a_head-on_collision_of_two_free_atoms": 24.91}, "H": {"in_the_trajectory": 0.3, "from_a_head-on_collision_of_two_free_atoms": 2.4}}, "where_the_energy_is_at_the_end_eV": {"the_motion_of_all_that_left": 1.7, "the_motion_of_all_that_stayed": 3.1, "potential_energy": 3.64, "taken_up_by_friction": 16.97, "lost_by_the_total's_error": -0.4}, "some_steps": {"columns": ["fs", "the projectile's depth, Å", "its kinetic energy, eV", "its nearest atom, Å", "the slab's kinetic energy, eV", "the potential energy, eV"], "rows": [[1.2, -4.05, 25.01, "Cl 3.68", 0.0, -0.01], [7.1, -3.4, 24.95, "Cl 3.10", 0.0, 0.04], [13.0, -2.75, 24.41, "Cl 2.56", 0.01, 0.57], [19.0, -2.12, 21.99, "Cl 2.13", 0.15, 2.85], [25.2, -1.51, 17.69, "Cl 1.94", 1.42, 5.89], [32.1, -0.94, 15.95, "Cl 2.19", 3.66, 5.37], [39.4, -0.39, 14.63, "Cl 2.15", 5.2, 5.14], [46.9, 0.13, 13.35, "O 2.27", 6.24, 5.34], [57.4, 0.74, 6.15, "O 1.80", 8.63, 10.15], [99.4, 1.89, 0.97, "O 2.63", 7.54, 16.14], [259.9, 1.23, 0.24, "O 2.47", 7.4, 10.79], [393.4, -0.69, 1.59, "O 2.92", 4.94, 7.04], [478.9, -3.13, 1.72, "Cl 3.87", 4.32, 4.75], [519.4, null, null, null, 3.57, 4.51], [559.9, null, null, null, 3.4, 3.91]]}}, "the_hardest_collision": {"about": "The step with the greatest force on the projectile, before anything had left. Its potential energy counts from the slab at rest and the projectile far away, and is a single point in each method on r²SCAN's structures.", "fs": 57.4, "depth_Å": 0.74, "nearest_atom": "O", "distance_Å": 1.8, "r²SCAN_force_eV_per_Å": 17.0, "the_projectile's_kinetic_energy_eV": 6.15, "potential_energy_eV": {"r²SCAN": 10.15, "r²SCAN+rVV10": 9.91, "PBEsol": 9.53, "RPBE": 11.19}, "the_methods'_spread": "1.66 eV, which is 7% of the impact's energy"}, "starting_structure": {"about": "36 atoms at and beneath the first contact, relaxed in r²SCAN. All places are in Cartesian Å, with x and y from the aim, and z from the host's top. The line of flight crosses x = y = 0 at z = 4.69.", "cell": [[6.439, 11.153, 0.0], [-12.878, 0.0, 0.0], [0.0, 0.0, 26.1]], "r²SCAN_gap_on_these_k-points_eV": 6.01, "atoms": ["H -0.08 4.96 1.72", "Cl 0.93 -1.20 0.69", "Cl 4.13 2.69 0.66", "Cl -3.40 -3.86 0.61", "Cl 4.76 -2.01 0.37", "Cl -3.06 -0.65 0.19", "O -0.64 4.49 0.00", "H 5.48 -0.01 -0.07", "Cl -4.13 2.43 -0.12", "Cl 0.77 1.97 -0.19", "H -0.75 5.44 -0.23", "Si 4.97 1.94 -1.06", "Si 0.21 3.67 -1.12", "Si -3.44 0.82 -1.13", "Si -2.49 -4.44 -1.13", "Si 1.79 -4.88 -1.21", "Si 1.27 -1.66 -1.24", "O 1.48 -3.28 -1.25", "O 1.51 4.47 -1.66", "O -1.38 -3.41 -1.67", "O 2.46 -0.73 -1.83", "O -2.06 1.21 -1.86", "O 3.75 1.57 -2.07", "O 0.03 -1.33 -2.23", "O -4.48 0.34 -2.28", "O -0.68 3.38 -2.44", "Si 2.81 0.50 -2.85", "Si -0.92 -2.46 -2.89", "Si -1.70 2.28 -3.02", "O 1.53 1.28 -3.47", "O -2.20 -1.74 -3.54", "O -0.10 -3.27 -4.05", "O 3.58 -0.13 -4.12", "O -1.01 1.50 -4.25", "Si 0.50 1.20 -4.74", "O 0.51 -0.30 -5.33"]}, "notes_on_the_results": {"doubts": ["The run reached its limit of steps at 593 fs, while an atom was still fast or loose or might rebound, so more might yet have happened."]}, "run_times": ["r²SCAN relaxation in VASP (138 atoms): 2,755 s on 32 vCPUs (AMD EPYC).", "single points of a free atom or molecule in VASP, in several spin states (r²SCAN) (1 atoms): 32 s on 16 vCPUs (AMD EPYC).", "a leg of a r²SCAN trajectory in VASP, 3 runs (139 atoms): 5,376 to 7,284 s each on 32 vCPUs (AMD EPYC, Intel Xeon).", "single points in VASP (r²SCAN, r²SCAN+rVV10, PBEsol, RPBE), 2 runs (138 to 139 atoms): 293 to 322 s each on 32 vCPUs (Intel Xeon).", "single points of a free atom or molecule in VASP, in several spin states (r²SCAN, r²SCAN+rVV10, PBEsol, RPBE) (1 atoms): 54 s on 16 vCPUs (AMD EPYC).", "r²SCAN single point in VASP, with Bader's charges by critic2 (138 atoms): 158 s on 32 vCPUs (AMD EPYC)."]}